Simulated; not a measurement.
{"film": "CoSi", "space_group": "P2_13 (198)", "method": "Exact exchange with the random phase approximation (RPA) on PBEsol's orbitals, in our DFT code, on rev-vdW-DF2's structures, with a screening cutoff of 400 eV whose convergence wasn't tested. Fermi–Dirac smearing of 0.1 eV is roughly taken out by the mean of the energy and the free energy, which wasn't tested against narrower widths. The RPA's values haven't been checked against measurements. The functionals beside it: Plane-wave PAW DFT in our DFT code, with no Hubbard U or spin–orbit coupling. rev-vdW-DF2 made the structures, and the other functionals are single points on those. Each energy had a search for lower electronic states, and is extrapolated to no smearing. optB88-vdW is close kin to rev-vdW-DF2, so their agreement shows little, and RPBE has no dispersion, which leaves layered and molecular crystals strained or unbound. VASP repeats three of the functionals on the same structures and meshes, at 600 eV, with its GW datasets for the transition metals, as the lower of runs with and without spin.", "doubt": "It's counted from ferromagnetic Co, for which the RPA is more doubtful.", "static_energy_of_formation_from_the_solid_elements_in_eV_an_atom": {"by_mesh": [{"k_meshes": {"CoSi": "5×5×5", "Co": "10×10×5", "Si": "7×7×7"}, "RPA": -0.496}, {"k_meshes": {"CoSi": "6×6×6", "Co": "13×13×7", "Si": "9×9×9"}, "RPA": -0.499}, {"k_meshes": {"CoSi": "8×8×8", "Co": "15×15×8", "Si": "11×11×11"}, "RPA": -0.499}], "functionals": {"rev-vdW-DF2": -0.58, "r²SCAN+rVV10": -0.511, "optB88-vdW": -0.477, "RPBE": -0.552}, "functionals_in_VASP": {"rev-vdW-DF2": -0.594, "r²SCAN+rVV10": -0.506, "optB88-vdW": -0.479}}, "VASP's_as_a_percentage_of_dft's": {"rev-vdW-DF2": 102.4, "r²SCAN+rVV10": 99.0, "optB88-vdW": 100.4}, "functionals_as_percentages_of_the_RPA_on_its_finest_mesh": {"rev-vdW-DF2": 116, "r²SCAN+rVV10": 102, "optB88-vdW": 96, "RPBE": 111}, "structure_in_rev-vdW-DF2": {"cell": {"a_Å": 4.419, "b_Å": 4.419, "c_Å": 4.419, "alpha": 90.0, "beta": 90.0, "gamma": 90.0}, "fractional_positions": "Co 0.3551 0.1449 0.8551; Co 0.1449 0.8551 0.3551; Co 0.8551 0.3551 0.1449; Co 0.6449 0.6449 0.6449; Si 0.6572 0.8428 0.1572; Si 0.8428 0.1572 0.6572; Si 0.1572 0.6572 0.8428; Si 0.3428 0.3428 0.3428"}, "run_times": ["the RPA on PBEsol's orbitals, in our DFT code, 4 runs (2 to 8 atoms): 10 to 18 s each on one H200.", "the RPA on PBEsol's orbitals, in our DFT code, 5 runs (2 atoms): 8 to 11 s each on one H100."]}